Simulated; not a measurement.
{"series": "Adsorption of water and the alcohols, ROH, on hydroxylated α-Al₂O₃(0001), with 5.1 terminal OH and 5.1 bridging OH per nm²", "what_changes": "the group R", "about": "These values are gathered from the members' own records, and the series may have further members that aren't given here. A pair of members is compared in the methods that have both. The methods disagree on it if two put it in opposite orders, each by more than any stated margin, and it's otherwise too close to tell if one is within that margin. Signs are counted likewise. A percentage is null where the mean size is within the margin. Agreement between methods doesn't show that they're right.", "quantities": [{"quantity": "adsorption energy, in eV", "methods_and_checks": ["Plane-wave PAW DFT, with one adsorbate in a periodic slab's cell. A learned potential proposed the poses, r²SCAN+rVV10 relaxed the best, and the other functionals took its lowest structure, which they relaxed again on metals and left as it was elsewhere, so another form may be lower in them. Each value is for the lowest structure found in which the adsorbate stays whole, counted from the clean slab and the free adsorbate, and is negative for binding. A member that reacted in every start, or in effect in its lowest structure, is missing. Reactions weren't searched for and no barrier was calculated, so a member with no remark on a lower product may be only metastable too. Members can also differ in their cell, as each one's coverage shows, and unlike surfaces in their slab's thickness and in how fully they're ended."], "members": [{"member": "H2O", "note": "0.7 per nm²; hydrogen-bonded; its class is unchecked against measurements", "r²SCAN+rVV10": -1.04, "rev-vdW-DF2": -0.95, "RPBE-D3": -0.85, "HSE06-D3": -0.97, "ωB97M-V": -0.93}, {"member": "MeOH", "note": "0.7 per nm²; O bonded to the surface's Al at 1.97 Å, hydrogen-bonded, with 1 O–H bond of the slab opened; its class is unchecked against measurements", "r²SCAN+rVV10": -1.14, "rev-vdW-DF2": -0.98, "RPBE-D3": -0.87, "HSE06-D3": -0.99, "ωB97M-V": -1.07}, {"member": "EtOH", "note": "0.7 per nm²; O bonded to the surface's Al at 1.99 Å, hydrogen-bonded, with 1 O–H bond of the slab opened; its class is unchecked against measurements", "r²SCAN+rVV10": -1.25, "rev-vdW-DF2": -1.09, "RPBE-D3": -0.98, "HSE06-D3": -1.12, "ωB97M-V": -1.21}], "agreement": {"margin": 0.05, "all methods": {"on_each_member's_sign": {"agree": 3, "disagree": 0}, "on_each_pair's_order": {"agree": 2, "disagree": 0, "too_close_to_tell": 1}}, "rev-vdW-DF2 against r²SCAN+rVV10": {"on_each_member's_sign": {"agree": 3, "disagree": 0}, "on_each_pair's_order": {"agree": 2, "disagree": 0, "too_close_to_tell": 1}, "mean_difference": 0.137, "mean_absolute_difference_as_percent_of_the_mean_size": 12.0, "mean_absolute_difference_in_changes_between_members_as_percent_of_their_mean_size": 33.3}, "RPBE-D3 against r²SCAN+rVV10": {"on_each_member's_sign": {"agree": 3, "disagree": 0}, "on_each_pair's_order": {"agree": 2, "disagree": 0, "too_close_to_tell": 1}, "mean_difference": 0.243, "mean_absolute_difference_as_percent_of_the_mean_size": 21.3, "mean_absolute_difference_in_changes_between_members_as_percent_of_their_mean_size": 38.1}, "HSE06-D3 against r²SCAN+rVV10": {"on_each_member's_sign": {"agree": 3, "disagree": 0}, "on_each_pair's_order": {"agree": 2, "disagree": 0, "too_close_to_tell": 1}, "mean_difference": 0.117, "mean_absolute_difference_as_percent_of_the_mean_size": 10.2, "mean_absolute_difference_in_changes_between_members_as_percent_of_their_mean_size": 38.1}, "ωB97M-V against r²SCAN+rVV10": {"on_each_member's_sign": {"agree": 3, "disagree": 0}, "on_each_pair's_order": {"agree": 3, "disagree": 0}, "mean_difference": 0.0733, "mean_absolute_difference_as_percent_of_the_mean_size": 6.4, "mean_absolute_difference_in_changes_between_members_as_percent_of_their_mean_size": 33.3}}}]}